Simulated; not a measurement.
{"material": "F-43m AlSb(110) on R-3m RbErO₂(10-14)", "family": "junctions of semiconductors and insulators", "design": {"substrate": "RbErO2", "film": "AlSb", "fit": 1}, "method": "One abrupt interface between two stoichiometric slabs in vacuum, at 0 K, with the film strained to the substrate. Indices are on the axes of each space group's standard setting. Each crystal was relaxed beforehand in r²SCAN+rVV10 in VASP. The learned potential PET-MAD ranked its faces and endings, and with D3 chose the arrangement, and but for magnetic metals and some other magnets set the film's thinning and inner displacements and each slab's far face, which DFT holds as they are. r²SCAN+rVV10 in our DFT code (PAW, 480 eV, dipole correction) relaxed up to 6 Å on each side of the interface, and the same atoms of each slab alone, for up to three pairs of endings. The values are those of the pair with the highest work of separation less the cost of its two cuts, which is the potential's less what the bare slabs gain in DFT. Band edges are those of the unstrained bulk crystals in HSE06, plus any spin–orbit shift from r²SCAN in VASP, lined up by the atoms' potentials in each slab's middle, and followed to the interface along any field there.", "check_against_measurements": {"summary": "The valence offsets were compared with published measurements on 103 pairs, whatever face was measured, and the conduction offsets on 40, many of them derived from measured gaps. They were 0.91 and 0.93 eV off (root mean square). Half of the valence offsets were within 0.38 eV, but 19 missed by over 1 eV, and the worst by 3.9 eV. Sorted afterwards, those with a face that is said to be made neutral by a partly filled plane, or with a warning of a field, did no better than predicting no change, and those with a gap of over 6 eV were about 1.2 eV off. The work and the dipole are unchecked. About a fifth of the library was added after this comparison: most of its magnets, ordered alloys and semimetals, every crystal of over 24 atoms, and those with Pr, Nd or a noble gas.", "properties": {"valence offset": {"bar": "missed, with a mean error in a change of 0.92 eV, against a bar of 0.35 and 1.76 for predicting no change", "least_change_taken_as_resolved": "0.95 eV"}, "conduction offset": {"bar": "missed, with a mean error in a change of 0.70 eV, against a bar of 0.35 and 1.42 for predicting no change", "least_change_taken_as_resolved": "0.95 eV"}}}, "known_limit": "Where our DFT code holds a lanthanide's 4f shell in the core, it uses pslibrary's PAW files with an added f projector. That projector was set by agreement with VASP, so a repeat in VASP isn't wholly independent. Our DFT code often warns that a k-mesh, which is shifted off Γ, lacks the crystal's symmetry. For 107 bulk crystals with that warning, the HSE06 gaps were within 0.1 eV of VASP's. Its effect on the slabs is untested.", "warnings": ["The 4f electrons of Er are held in the core, as for a trivalent atom, by pslibrary's PAW files with an added f projector that was set by agreement with VASP.", "Nothing tests how far the two crystals would react in time, or whether this interface could be grown. Other faces, endings or oxygen contents can give very different values."], "substrate": {"formula": "RbErO2", "space_group": "R-3m", "lattice_lengths_A": [3.425, 3.425, 19.4], "face": "(10-14)", "cells_in_the_ending": 1, "outer_planes_before_relaxing": "RbErO, O at 0.5 Å, RbErO at 2.7 Å", "on_the_relaxed_bare_face": "each element's outermost atom lies at a depth of 0.0 Å for Rb, 0.3 Å for O and 0.5 Å for Er", "hse06_gap_eV": 5.09, "r2scan_rvv10_gap_without_spin_orbit_coupling_eV": 4.09, "spin_orbit_coupling_included": true, "bare_ionisation_energy_eV": 4.72, "bare_electron_affinity_eV": -0.37}, "film": {"formula": "AlSb", "space_group": "F-43m", "lattice_lengths_A": [6.165, 6.165, 6.165], "face": "(110)", "cells_in_the_ending": 1, "outer_planes_before_relaxing": "AlSb, AlSb at 2.2 Å", "on_the_relaxed_bare_face": "each element's outermost atom lies at a depth of 0.0 Å for Sb and 0.8 Å for Al", "note": "The lattice lengths are the unstrained crystal's, and the bare levels the strained film's.", "hse06_gap_eV": 1.55, "r2scan_rvv10_gap_without_spin_orbit_coupling_eV": 1.45, "spin_orbit_coupling_included": true, "bare_ionisation_energy_eV": 4.98, "bare_electron_affinity_eV": 3.42}, "fit": "3 cells of AlSb(110) on 3 of RbErO₂(10-14), with [1-1-2] along [20-2-1], in 77.9 Å² and 162 atoms; the film is strained by +0.4% and −3.8% in the plane and +1.1% along its normal", "values": {"valence_offset_eV": 2.03, "conduction_offset_eV": -1.51, "work_of_separation_J_per_m2": 0.68, "shortest_distance_across_A": 1.76, "interface_dipole_eV": 2.29, "alignment": "straddling (type I), with the lower conduction edge in AlSb and the higher valence edge in AlSb"}, "standard_errors": {}, "definitions": {"valence_offset_eV": "The film's valence edge less the substrate's.", "conduction_offset_eV": "The film's conduction edge less the substrate's.", "work_of_separation_J_per_m2": "The energy to part the interface into two relaxed slabs, with the film still strained.", "shortest_distance_across_A": "The shortest distance between an atom of the substrate and one of the film.", "interface_dipole_eV": "How far joining raises the film's levels against the substrate's, from where a common vacuum level puts them."}, "search": ["the learned potential PET-MAD, with D3's dispersion, relaxed 32 placings, and has a work of separation of 0.72 J/m² for this one", "RbErO₂ ends, before relaxing and in one cell of its face, in RbErO, O at 0.5 Å, RbErO at 2.7 Å", "AlSb ends, before relaxing and in one cell of its face, in AlSb, AlSb at 2.2 Å", "the potential has no spin, and was given Y in place of Er"], "other_endings": [], "bonding": "shortest distance across 1.76 Å (Al–O, the film's atom first); contacts within 1.17 times their covalent radii and 0.7 Å of both atoms' shortest: Al–O 1.3 per nm² at 1.76 Å, Sb–Rb 5.1 per nm² at 3.42–3.95 Å, Sb–Er 3.9 per nm² at 3.66–3.77 Å, Al–Rb 1.3 per nm² at 3.90 Å", "structure": {"cell_A": [[0.0, 7.58, 0.0], [-10.274, 0.0, 0.0], [0.0, 0.0, 57.6]], "symbols": "O Rb Er O O Rb Er O O Rb Er O O Rb Er O O Rb Er O O Rb Er O O Rb Er O O Rb Er O O Rb Er O O Rb Er O O Rb Er O O Rb Er O O Rb Er O O Rb Er O O Rb Er O O Rb Er O O Rb Er O O Rb Er O O Rb Er O O Rb Er O O Rb Er O O Rb Er O O Rb Er O O Rb Er O Al Sb Al Sb Al Sb Al Sb Al Sb Al Sb Al Sb Al Sb Al Sb Al Sb Al Sb Al Sb Al Sb Al Sb Al Sb Al Sb Al Sb Al Sb Al Sb Al Sb Al Sb Al Sb Al Sb Al Sb Al Sb Al Sb Al Sb Al Sb Al Sb Al Sb Al Sb Al Sb Al Sb", "substrate_atoms": 96, "positions_from_the_learned_potential_A": [[-6.85, 6.59, 7.21], [-5.13, 4.24, 6.91], [-5.14, 0.4, 7.48], [-3.43, 1.97, 7.59], [-5.14, 0.58, 9.67], [-6.85, 5.8, 9.87], [-6.85, 2.12, 9.87], [-5.14, 3.58, 10.16], [-6.85, 2.15, 12.22], [-5.14, 7.42, 12.48], [-5.14, 3.63, 12.48], [-3.42, 5.11, 12.73], [-5.14, 3.7, 14.75], [-6.85, 1.39, 15.01], [-6.85, 5.18, 15.01], [-5.14, 6.66, 15.26], [-6.85, 5.25, 17.28], [-5.14, 2.94, 17.54], [-5.14, 6.73, 17.54], [-3.42, 0.63, 17.79], [-5.14, 6.8, 19.81], [-6.85, 4.49, 20.07], [-6.85, 0.7, 20.07], [-5.14, 2.18, 20.32], [-6.85, 0.76, 22.36], [-5.17, 6.07, 22.7], [-5.14, 2.21, 22.66], [-3.41, 3.77, 23.0], [-5.15, 2.28, 24.9], [-6.84, 0.05, 25.91], [-6.86, 3.91, 25.12], [-5.09, 5.24, 25.29], [-3.43, 6.59, 7.21], [-1.7, 4.24, 6.91], [-1.71, 0.4, 7.48], [-0.0, 1.97, 7.59], [-1.71, 0.58, 9.67], [-3.42, 5.8, 9.87], [-3.43, 2.12, 9.87], [-1.71, 3.58, 10.16], [-3.42, 2.15, 12.22], [-1.71, 7.42, 12.48], [-1.71, 3.63, 12.48], [-0.0, 5.11, 12.73], [-1.71, 3.7, 14.75], [-3.42, 1.39, 15.01], [-3.42, 5.18, 15.01], [-1.71, 6.66, 15.26], [-3.42, 5.25, 17.28], [-1.71, 2.94, 17.54], [-1.71, 6.73, 17.54], [-0.0, 0.63, 17.79], [-1.71, 6.8, 19.81], [-3.42, 4.49, 20.07], [-3.42, 0.7, 20.07], [-1.71, 2.18, 20.32], [-3.42, 0.74, 22.38], [-1.7, 6.11, 22.76], [-1.72, 2.23, 22.67], [-0.02, 3.75, 22.94], [-1.71, 2.32, 24.89], [-3.52, 0.05, 25.4], [-3.51, 3.7, 25.27], [-1.69, 4.87, 26.38], [-0.0, 6.59, 7.21], [-8.55, 4.24, 6.91], [-8.56, 0.4, 7.48], [-6.85, 1.97, 7.59], [-8.56, 0.58, 9.67], [-10.27, 5.8, 9.87], [-0.0, 2.12, 9.87], [-8.56, 3.58, 10.16], [-10.27, 2.15, 12.22], [-8.56, 7.42, 12.48], [-8.56, 3.63, 12.48], [-6.85, 5.11, 12.73], [-8.56, 3.7, 14.75], [-10.27, 1.39, 15.01], [-10.27, 5.18, 15.01], [-8.56, 6.66, 15.26], [-10.27, 5.25, 17.28], [-8.56, 2.94, 17.54], [-8.56, 6.73, 17.54], [-6.85, 0.63, 17.79], [-8.56, 6.8, 19.81], [-10.27, 4.49, 20.07], [-10.27, 0.7, 20.07], [-8.56, 2.18, 20.32], [-0.0, 0.74, 22.39], [-8.54, 6.08, 22.62], [-8.55, 2.19, 22.66], [-6.85, 3.72, 22.9], [-8.56, 2.31, 24.98], [-10.19, 0.13, 25.58], [-10.21, 3.76, 25.17], [-8.62, 5.26, 25.12], [-7.85, 3.09, 49.85], [-8.81, 5.38, 50.69], [-8.17, 6.46, 48.32], [-5.54, 6.48, 48.17], [-8.14, 2.71, 45.99], [-8.94, 5.25, 46.04], [-8.15, 6.47, 43.81], [-5.53, 6.48, 43.81], [-8.15, 2.68, 41.61], [-8.96, 5.22, 41.61], [-8.15, 6.47, 39.41], [-5.53, 6.48, 39.41], [-8.15, 2.68, 37.2], [-8.96, 5.22, 37.2], [-8.15, 6.47, 35.0], [-5.53, 6.48, 35.0], [-8.11, 2.69, 32.84], [-8.99, 5.2, 32.83], [-8.27, 6.4, 30.6], [-5.63, 6.4, 30.69], [-7.87, 3.13, 29.02], [-8.82, 5.4, 28.21], [-1.0, 5.62, 49.85], [-1.96, 0.33, 50.69], [-1.32, 1.41, 48.32], [-8.96, 1.42, 48.17], [-1.29, 5.23, 45.99], [-2.09, 0.19, 46.04], [-1.3, 1.42, 43.81], [-8.96, 1.43, 43.81], [-1.3, 5.21, 41.61], [-2.11, 0.16, 41.61], [-1.3, 1.42, 39.41], [-8.96, 1.43, 39.41], [-1.3, 5.21, 37.2], [-2.11, 0.16, 37.2], [-1.3, 1.42, 35.0], [-8.96, 1.43, 35.0], [-1.34, 5.2, 32.73], [-2.1, 0.18, 32.8], [-1.31, 1.5, 30.63], [-8.95, 1.41, 30.66], [-1.29, 5.3, 28.04], [-1.97, 0.3, 28.41], [-4.42, 0.57, 49.85], [-5.39, 2.86, 50.69], [-4.75, 3.93, 48.32], [-2.11, 3.95, 48.17], [-4.72, 0.18, 45.99], [-5.51, 2.72, 46.04], [-4.73, 3.95, 43.81], [-2.11, 3.95, 43.81], [-4.73, 0.16, 41.61], [-5.53, 2.69, 41.61], [-4.73, 3.95, 39.41], [-2.11, 3.95, 39.41], [-4.73, 0.16, 37.2], [-5.53, 2.69, 37.2], [-4.73, 3.95, 35.0], [-2.11, 3.95, 35.0], [-4.72, 0.16, 32.82], [-5.49, 2.7, 32.77], [-4.65, 3.92, 30.55], [-2.04, 4.04, 30.4], [-4.42, 0.51, 29.15], [-5.4, 2.76, 28.22]], "relaxed_positions_A": [[-6.85, 6.59, 7.21], [-5.13, 4.24, 6.91], [-5.14, 0.4, 7.48], [-3.43, 1.97, 7.59], [-5.14, 0.58, 9.67], [-6.85, 5.8, 9.87], [-6.85, 2.12, 9.87], [-5.14, 3.58, 10.16], [-6.85, 2.15, 12.22], [-5.14, 7.42, 12.48], [-5.14, 3.63, 12.48], [-3.42, 5.11, 12.73], [-5.14, 3.7, 14.75], [-6.85, 1.39, 15.01], [-6.85, 5.18, 15.01], [-5.14, 6.66, 15.26], [-6.85, 5.25, 17.28], [-5.14, 2.94, 17.54], [-5.14, 6.73, 17.54], [-3.42, 0.63, 17.79], [-5.14, 6.8, 19.81], [-6.85, 4.49, 20.07], [-6.85, 0.7, 20.07], [-5.14, 2.18, 20.32], [-6.85, 0.77, 22.33], [-5.17, 6.07, 22.63], [-5.14, 2.21, 22.6], [-3.41, 3.74, 22.94], [-5.14, 2.29, 24.82], [-6.85, 0.03, 25.77], [-6.85, 3.88, 25.01], [-5.1, 5.19, 25.18], [-3.43, 6.59, 7.21], [-1.7, 4.24, 6.91], [-1.71, 0.4, 7.48], [-0.0, 1.97, 7.59], [-1.71, 0.58, 9.67], [-3.42, 5.8, 9.87], [-3.43, 2.12, 9.87], [-1.71, 3.58, 10.16], [-3.42, 2.15, 12.22], [-1.71, 7.42, 12.48], [-1.71, 3.63, 12.48], [0.0, 5.11, 12.73], [-1.71, 3.7, 14.75], [-3.42, 1.39, 15.01], [-3.42, 5.18, 15.01], [-1.71, 6.66, 15.26], [-3.42, 5.25, 17.28], [-1.71, 2.94, 17.54], [-1.71, 6.73, 17.54], [0.0, 0.63, 17.79], [-1.71, 6.8, 19.81], [-3.42, 4.49, 20.07], [-3.42, 0.7, 20.07], [-1.71, 2.18, 20.32], [-3.42, 0.75, 22.34], [-1.7, 6.11, 22.66], [-1.72, 2.23, 22.62], [-0.02, 3.72, 22.9], [-1.71, 2.32, 24.8], [-3.51, 0.05, 25.29], [-3.52, 3.69, 25.15], [-1.67, 4.82, 26.29], [-0.0, 6.59, 7.21], [-8.55, 4.24, 6.91], [-8.56, 0.4, 7.48], [-6.85, 1.97, 7.59], [-8.56, 0.58, 9.67], [-10.27, 5.8, 9.87], [-0.0, 2.12, 9.87], [-8.56, 3.58, 10.16], [-10.27, 2.15, 12.22], [-8.56, 7.42, 12.48], [-8.56, 3.63, 12.48], [-6.85, 5.11, 12.73], [-8.56, 3.7, 14.75], [-10.27, 1.39, 15.01], [-10.27, 5.18, 15.01], [-8.56, 6.66, 15.26], [-10.27, 5.25, 17.28], [-8.56, 2.94, 17.54], [-8.56, 6.73, 17.54], [-6.85, 0.63, 17.79], [-8.56, 6.8, 19.81], [-10.27, 4.49, 20.07], [-10.27, 0.7, 20.07], [-8.56, 2.18, 20.32], [-0.0, 0.76, 22.35], [-8.54, 6.08, 22.59], [-8.55, 2.19, 22.61], [-6.85, 3.69, 22.85], [-8.57, 2.31, 24.9], [-10.2, 0.11, 25.46], [-10.2, 3.72, 25.07], [-8.61, 5.2, 25.06], [-7.85, 3.09, 49.82], [-8.82, 5.38, 50.66], [-8.17, 6.46, 48.3], [-5.54, 6.47, 48.14], [-8.14, 2.7, 45.96], [-8.94, 5.24, 46.02], [-8.15, 6.47, 43.78], [-5.53, 6.48, 43.79], [-8.15, 2.68, 41.58], [-8.96, 5.21, 41.58], [-8.15, 6.47, 39.38], [-5.53, 6.48, 39.38], [-8.15, 2.68, 37.17], [-8.96, 5.21, 37.17], [-8.15, 6.47, 34.97], [-5.53, 6.48, 34.97], [-8.13, 2.68, 32.79], [-8.99, 5.2, 32.8], [-8.25, 6.39, 30.55], [-5.61, 6.41, 30.65], [-7.87, 3.1, 28.93], [-8.83, 5.38, 28.16], [-1.0, 5.62, 49.82], [-1.97, 0.33, 50.66], [-1.32, 1.4, 48.3], [-8.96, 1.42, 48.14], [-1.29, 5.23, 45.96], [-2.09, 0.19, 46.02], [-1.3, 1.42, 43.78], [-8.96, 1.42, 43.79], [-1.3, 5.21, 41.58], [-2.11, 0.16, 41.58], [-1.3, 1.42, 39.38], [-8.96, 1.42, 39.38], [-1.3, 5.21, 37.17], [-2.11, 0.16, 37.17], [-1.3, 1.42, 34.97], [-8.96, 1.42, 34.97], [-1.34, 5.17, 32.69], [-2.09, 0.16, 32.77], [-1.32, 1.46, 30.59], [-8.96, 1.39, 30.61], [-1.29, 5.26, 27.95], [-1.97, 0.26, 28.33], [-4.42, 0.56, 49.82], [-5.39, 2.85, 50.66], [-4.75, 3.93, 48.3], [-2.11, 3.95, 48.14], [-4.72, 0.18, 45.96], [-5.51, 2.72, 46.02], [-4.73, 3.94, 43.78], [-2.11, 3.95, 43.79], [-4.73, 0.15, 41.58], [-5.53, 2.69, 41.58], [-4.73, 3.94, 39.38], [-2.11, 3.95, 39.38], [-4.73, 0.15, 37.17], [-5.53, 2.69, 37.17], [-4.73, 3.94, 34.97], [-2.11, 3.95, 34.97], [-4.72, 0.16, 32.8], [-5.5, 2.7, 32.75], [-4.65, 3.92, 30.53], [-2.03, 4.02, 30.34], [-4.42, 0.51, 29.05], [-5.37, 2.8, 28.18]], "largest_force_eV_per_A": 0.076}, "run_times": ["structure search with the learned potential PET-MAD and D3 (162 atoms): 397 s on 16 vCPUs (AMD EPYC).", "r²SCAN+rVV10 potentials and edges of a bulk crystal in our DFT code, 2 runs (2 to 4 atoms): 5 to 8 s each on 16 vCPUs (AMD EPYC).", "HSE06 band edges of a bulk crystal in our DFT code (4 atoms): 30 s on 16 vCPUs (Intel Xeon).", "HSE06 band edges of a bulk crystal in our DFT code (2 atoms): 15 s on 16 vCPUs (AMD EPYC).", "r²SCAN+rVV10 relaxation of a slab in our DFT code, 3 runs (66 to 162 atoms): 38 to 798 s each on 16 vCPUs (AMD EPYC, Intel Xeon).", "r²SCAN+rVV10 single point of a slab in our DFT code, 3 runs (66 to 162 atoms): 26 to 403 s each on 16 vCPUs (AMD EPYC, Intel Xeon)."]}